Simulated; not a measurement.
{"formula": "Y8PtAu2", "space_group": "C2/m", "property": "magnetic ground state among collinear orders", "method": {"name": "r²SCAN", "program": "dft", "known_error": "On metals with no moment on V to Ni or in an f shell in our tests, it told rightly whether a magnet has a net moment or is an antiferromagnet in 4 of 7, gave moments to 7 of 18 that have no magnetic order, and made weak magnets' moments several times too large. Its competing phases and elements may have used any of our builds. Put on one zero, their energies agreed within 0.13 meV per atom in nine of ten, but about one magnetic run in fifty ended in another state."}, "notes": ["The moments are spins alone, and a site's is that within a sphere whose radius is about 0.4 of its atom's shortest bond.", "A label such as Y1 counts that element's sites, in the structure's order.", "The values leave out spin–orbit coupling."], "caution": "Some of these results are doubtful; see the notes after them.", "structure": {"cell": {"a": 17.7, "b": 5.118, "c": 6.811, "beta": 104.54}, "sites": [["Y", "4i", 0.0883, 0, 0.4364], ["Y", "4i", 0.1628, 0, 0.97], ["Y", "4i", 0.2948, 0, 0.6747], ["Y", "4i", 0.4677, 0, 0.2126], ["Pt", "2a", 0, 0, 0], ["Au", "4i", 0.3111, 0, 0.2687]], "relaxed_in": "r²SCAN", "starting_structure": "a guess, made by putting other elements into a known structure and scaling its cell"}, "values": {"magnetic_order": "antiferromagnetic", "kind_of_order_is_decided_in_this_method": true, "net_moment_μB_per_formula_unit": 0.0, "site_moments_μB": {"Y1": [0.13, -0.13], "Y2": [0.01, -0.01], "Y3": [0.02, -0.02], "Y4": [0.04, -0.04], "Pt": [0.04, -0.04]}, "list_of_orders": [{"order": "the ground state's order (spins opposed in none of the Y1–Y1 pairs at 5.12 Å, none at 5.98 Å, all at 6.13 Å and none at 6.17 Å)", "energy_meV_per_magnetic_atom": -6.8}, {"order": "parallel spins", "energy_meV_per_magnetic_atom": 0}, {"order": "spins opposed in none of the Y1–Y1 pairs at 5.12 Å, all at 5.98 Å, all at 6.13 Å and none at 6.17 Å", "energy_meV_per_magnetic_atom": 0.0}, {"order": "spins opposed in all of the Y4–Y4 pairs at 3.37 Å", "energy_meV_per_magnetic_atom": 1.3}]}, "ground_state": {"method": "r²SCAN", "program": "dft", "energy_above_hull_meV_per_atom": 59}, "notes_on_the_results": {"notes": ["By their coarse meshes of k-points, the list's energies can be several meV off.", "Spins are parallel out to 5.98 Å, and opposed in all of the Y1–Y1 pairs at 6.13 Å and in none at 6.17 Å. Each spin is spread over several atoms or lies between them. The spin density's absolute value adds up to 1.37 μB per formula unit, and the moments within atomic spheres, without their signs, to 0.43. The state that counts as parallel spins has a net moment of 0.75 μB per formula unit, though part of that state's own spin density is opposed, so that its absolute value adds up to 1.20. DFT often gives a metal weak moments that the real one lacks, so this one's may not be real.", "This is the lowest state found from 12 collinear starts. The list's distances and energies, per magnetic atom, are from rougher runs with fewer k-points, on the structure relaxed from parallel spins. With the full k-points, and relaxed only where that promised a gain, this state lies 6.1 meV per magnetic atom below parallel spins. Relaxing this order promised next to no gain, so its structure is the one to which the parallel start relaxed. Most of the moment lies outside the spheres of the atoms that count as magnetic, so these energies aren't couplings between those atoms' spins. The list leaves out the starts that lost their opposed spins, or that were compared only on other k-points, and some higher states. The atoms that count as magnetic here are 1/4 of the Y."]}}